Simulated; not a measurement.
{"formula": "Ba20Ga5Rh7O44", "space_group": "Pm", "property": "band gap", "method": {"name": "HSE06, without phonons or spin–orbit coupling", "program": "dft", "known_error": "In our tests HSE06 gave no result for about one crystal in 500."}, "notes": ["The remaining notes are on the crystal's structure and ground state.", "Without a U, r²SCAN can turn an insulating oxide or halide with moments into a metal.", "r²SCAN can give a metal moments that are too large, or that the real one lacks, and can choose the wrong order."], "caution": "The crystal's structure or ground state is in some doubt; see the notes after the results.", "structure": {"cell": {"a": 11.114, "b": 5.8, "c": 18.885, "beta": 90.12}, "sites": [["Ba", "1a", 0, 0, 0], ["Ba", "1a", 0.072, 0, 0.269], ["Ba", "1a", 0.1552, 0, 0.8023], ["Ba", "1a", 0.2379, 0, 0.4661], ["Ba", "1a", 0.3558, 0, 0.9663], ["Ba", "1a", 0.4443, 0, 0.3036], ["Ba", "1a", 0.5219, 0, 0.7612], ["Ba", "1a", 0.6006, 0, 0.4997], ["Ba", "1a", 0.6761, 0, 0.0804], ["Ba", "1a", 0.9224, 0, 0.5814], ["Ba", "1b", 0.0164, 0.5, 0.3981], ["Ba", "1b", 0.0993, 0.5, 0.6591], ["Ba", "1b", 0.1772, 0.5, 0.0764], ["Ba", "1b", 0.4232, 0.5, 0.5787], ["Ba", "1b", 0.4985, 0.5, 0.1587], ["Ba", "1b", 0.5777, 0.5, 0.8978], ["Ba", "1b", 0.6587, 0.5, 0.3585], ["Ba", "1b", 0.7442, 0.5, 0.693], ["Ba", "1b", 0.8555, 0.5, 0.1953], ["Ba", "1b", 0.9446, 0.5, 0.8572], ["Ga", "1a", 0.2912, 0, 0.6393], ["Ga", "1a", 0.3077, 0, 0.1398], ["Ga", "1a", 0.853, 0, 0.399], ["Ga", "1b", 0.7892, 0.5, 0.5195], ["Ga", "1b", 0.8088, 0.5, 0.021], ["Rh", "1a", 0.7514, 0, 0.8931], ["Rh", "1a", 0.7535, 0, 0.2647], ["Rh", "1a", 0.8427, 0, 0.7635], ["Rh", "1b", 0.2509, 0.5, 0.2661], ["Rh", "1b", 0.2573, 0.5, 0.8966], ["Rh", "1b", 0.343, 0.5, 0.3981], ["Rh", "1b", 0.348, 0.5, 0.767], ["O", "1a", 0.0186, 0, 0.4171], ["O", "1a", 0.1436, 0, 0.5985], ["O", "1a", 0.186, 0, 0.0766], ["O", "1a", 0.4167, 0, 0.5791], ["O", "1a", 0.4556, 0, 0.0987], ["O", "1a", 0.5854, 0, 0.9204], ["O", "1a", 0.6712, 0, 0.3567], ["O", "1a", 0.7409, 0, 0.6808], ["O", "1a", 0.8557, 0, 0.1832], ["O", "1a", 0.9245, 0, 0.8592], ["O", "1b", 0.0856, 0.5, 0.2412], ["O", "1b", 0.1752, 0.5, 0.801], ["O", "1b", 0.2399, 0.5, 0.4793], ["O", "1b", 0.3599, 0.5, 0.9793], ["O", "1b", 0.4228, 0.5, 0.3017], ["O", "1b", 0.514, 0.5, 0.7403], ["O", "1b", 0.6434, 0.5, 0.5635], ["O", "1b", 0.6842, 0.5, 0.0823], ["O", "1b", 0.9139, 0.5, 0.5817], ["O", "1b", 0.9557, 0.5, 0.0626], ["O", "2c", 0.1496, 0.2671, 0.9304], ["O", "2c", 0.233, 0.2734, 0.3444], ["O", "2c", 0.296, 0.2621, 0.194], ["O", "2c", 0.3037, 0.2589, 0.6953], ["O", "2c", 0.3688, 0.2707, 0.8447], ["O", "2c", 0.4486, 0.2666, 0.4314], ["O", "2c", 0.6486, 0.234, 0.2301], ["O", "2c", 0.7309, 0.229, 0.8153], ["O", "2c", 0.795, 0.2409, 0.9654], ["O", "2c", 0.8019, 0.2443, 0.4623], ["O", "2c", 0.8619, 0.2279, 0.3138], ["O", "2c", 0.9502, 0.2333, 0.73]], "relaxed_in": "r²SCAN", "starting_structure": "a guess, made by putting other elements into another crystal's structure, and relaxing or resizing it with learned potentials"}, "values": {"band_gap_eV": null}, "ground_state": {"method": "r²SCAN", "program": "dft", "energy_above_hull_meV_per_atom": 0, "band_gap_eV": 0.0, "magnetic_order": "ferromagnetic", "kind_of_order_is_decided_in_this_method": false}, "notes_on_the_results": {"notes": ["HSE06 gave no result. It could not be settled whether the bands cross in HSE06.", "The remaining notes are on the crystal's structure and ground state.", "The magnetic order is undecided, since the lowest states are too close to rank with confidence.", "The ground state leaves out spin–orbit coupling, which is strong on Rh, and can change or remove the moments, and with them the order and any gap."]}, "run_times": {"this_property": ["HSE06 single point with band energies, 3 runs (76 atoms, 4 k-points, spin-polarised): from 5.5 min (bands at 3 k-points) to 10 min (bands at 5 k-points) on 32 vCPUs (Intel Xeon), summing to 25 min.", "PBEsol+U single point, 7 runs (76 atoms, 4 k-points, spin-polarised): 19 s to 3.7 min each on 16 vCPUs (Intel Xeon), summing to 8.8 min.", "PBEsol+U search for the lowest filling of the orbitals (76 atoms, 4 k-points, spin-polarised, light settings): 18 min on 16 vCPUs (Intel Xeon).", "Together these used 20 vCPU-hours."]}}